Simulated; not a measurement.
{"formula": "Ca5AsN5", "space_group": "Pbcm", "property": "orbital make-up of the electronic states", "method": {"name": "r²SCAN, with Löwdin's projections of the states", "program": "our DFT code", "known_error": "In our tests on 61 crystals, our DFT code and VASP agreed within 0.05 eV on a centre and 1 point on a share nine times in ten, but another choice of orbitals often changes a share by 10 to 60% of itself, and typically moves a centre by 0.1 eV, or by 0.3 for an early metal's d and 0.7 for a metal's p."}, "notes": ["Our DFT code projects the states on free atoms' orbitals, made orthogonal by Löwdin's method, and our own script averages over energy, so counts and shares are approximate.", "A shell's centre is the mean energy of the middle 80% of its filled states, over all its element's atoms, and its marks are the means around their 10% and 90% points. Its count includes its share of the bonds, so a formally empty shell has one too.", "What a shell has below the lowest energy that is counted, as in the 2s bands of N, O and F, is left out, so its count can be short.", "Energies are from the valence-band top, and states are counted down to −12 eV, or −17 for As 4s. A shell may have gaps between its marks, so its centre is a mean and needn't be a level. Weight in a distant band can pull a mark far out, and the centre too.", "The shares of the highest filled and the lowest empty state are means over any states that are degenerate with them. Those within 0.3 eV can differ, since a flatter band nearby can outweigh that state.", "The empty d shell of Ca is projected on for the shares, and not for the counts.", "The d shell of Ca is wide enough to take in part of the neighbours' states, so its weight in the filled states can be too high.", "The remaining notes are on the crystal's structure and ground state.", "The gap in r²SCAN is typically 20 to 30% too narrow, by our tests."], "caution": "Some of these results are doubtful; see the notes after them.", "structure": {"cell": {"a": 5.985, "b": 16.571, "c": 6.775}, "sites": [["Ca", "4c", 0.0429, 0.25, 0], ["Ca", "4d", 0.1864, 0.0798, 0.25], ["Ca", "4d", 0.4913, 0.7344, 0.25], ["Ca", "8e", 0.2916, 0.5751, 0.0086], ["As", "4d", 0.2927, 0.4072, 0.25], ["N", "4d", 0.0105, 0.4458, 0.25], ["N", "4d", 0.1352, 0.6744, 0.25], ["N", "4d", 0.4877, 0.4917, 0.25], ["N", "8e", 0.3603, 0.1554, 0.5333]], "relaxed_in": "r²SCAN", "starting_structure": "a guess, made by putting other elements into another crystal's structure, and relaxing or resizing it with learned potentials"}, "values": {"filled_shells": {"As 4s": {"electrons_per_atom": 1.1, "centre_eV": -13.06, "lower_mark_eV": -16.4, "upper_mark_eV": -7.1}, "As 4p": {"electrons_per_atom": 1.4, "centre_eV": -4.07, "lower_mark_eV": -4.3, "upper_mark_eV": -3.7}, "N 2p": {"electrons_per_atom": 4.7, "centre_eV": -1.42, "lower_mark_eV": -4.2, "upper_mark_eV": -0.3}}, "shares_within_0.3_eV_of_the_valence_band_top_percent": {"N 2p": 85, "Ca 3d": 11, "the rest": 4}, "shares_within_0.3_eV_of_the_conduction_band_bottom_percent": {"Ca 3d": 29, "N 2p": 10, "the rest": 61}, "shares_of_the_highest_filled_state_percent": {"N 2p": 89, "Ca 3d": 6, "the rest": 5}, "shares_of_the_lowest_empty_state_percent": {"Ca 3d": 23, "N 2p": 6, "the rest": 70}}, "ground_state": {"method": "r²SCAN", "program": "our DFT code", "energy_above_hull_meV_per_atom": 0, "magnetic_order": "none"}, "notes_on_the_results": {"notes": ["The rest of the states lies in shells that aren't named, such as most elements' outer s, or in no orbital, as between the atoms. At the conduction-band bottom it is so large that the named shells are a poor description. Most metals' empty p shells aren't projected on, so their neighbours' counts and shares take in part of that weight."]}, "run_times": {"this_property": ["Our DFT code, r²SCAN single point with density of states, 2 runs (44 atoms, 60 k-points, 320-point k-mesh for the density of states): 2.0 to 2.7 min each on 16 vCPUs (AMD EPYC).", "Of these, the runs added for the analysis of the shells (methods run: r²SCAN) used 43 vCPU-minutes.", "Of these, the runs added for the analysis of the band edges (methods run: r²SCAN) used 33 vCPU-minutes.", "A calculation may also rest on runs that weren't added for it."]}}